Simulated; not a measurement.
{"series": "Paramagnetic pairs with a vacancy of Mg in rock-salt MgO, at the charge -2", "what_changes": "its partner (a small v is a vacancy)", "about": "These values are gathered from the members' own records, and the series may have further members that aren't given here. A pair of members is compared in the methods that have both. The methods disagree on it if two put it in opposite orders, each by more than any stated margin, and it's otherwise too close to tell if one is within that margin. Signs are counted likewise. A percentage is null where the mean size is within the margin. Agreement between methods doesn't show that they're right.", "quantities": [{"quantity": "the principal hyperfine coupling of ²⁵Mg, for the shell and along the axis where it's largest in HSE06, in MHz", "methods_and_checks": ["These are calculated by DFT in VASP, in HSE06, a dielectric-dependent PBE0, r²SCAN and PBEsol, all at HSE06's static structure, with no spin–orbit coupling. Even in the hybrids, a small isotropic part can be off by tens of per cent or more for that reason, as each record's tests on radicals show. Each cell has one k-point. For the same spin density a coupling goes as 1/S. Against measured couplings, HSE06's median error in size was 7% for nuclei other than transition-metal guests' own, which passed our check, and 39% for those, which missed it: d³ and d⁵ ions were too small, and the d⁷ and d⁸ ions of Co, Ni and Cu too large."], "members": [{"member": "N_O, S = 1/2", "HSE06": -23.0, "DD-PBE0": -23.6, "r²SCAN": -21.4, "PBEsol": -20.6}, {"member": "v_Mg, S = 1", "HSE06": 1.94, "DD-PBE0": 1.79, "r²SCAN": 1.78, "PBEsol": 1.46}], "agreement": {"margin": 1.0, "all methods": {"on_each_member's_sign": {"agree": 2, "disagree": 0}, "on_each_pair's_order": {"agree": 1, "disagree": 0}}, "DD-PBE0 against HSE06": {"on_each_member's_sign": {"agree": 2, "disagree": 0}, "on_each_pair's_order": {"agree": 1, "disagree": 0}, "mean_difference": -0.375, "mean_absolute_difference_as_percent_of_the_mean_size": 3.0, "mean_absolute_difference_in_changes_between_members_as_percent_of_their_mean_size": 1.8}, "r²SCAN against HSE06": {"on_each_member's_sign": {"agree": 2, "disagree": 0}, "on_each_pair's_order": {"agree": 1, "disagree": 0}, "mean_difference": 0.72, "mean_absolute_difference_as_percent_of_the_mean_size": 7.1, "mean_absolute_difference_in_changes_between_members_as_percent_of_their_mean_size": 7.1}, "PBEsol against HSE06": {"on_each_member's_sign": {"agree": 2, "disagree": 0}, "on_each_pair's_order": {"agree": 1, "disagree": 0}, "mean_difference": 0.96, "mean_absolute_difference_as_percent_of_the_mean_size": 11.5, "mean_absolute_difference_in_changes_between_members_as_percent_of_their_mean_size": 11.5}}}, {"quantity": "the principal hyperfine coupling of ¹⁷O, for the shell and along the axis where it's largest in HSE06, in MHz", "methods_and_checks": ["These are calculated by DFT in VASP, in HSE06, a dielectric-dependent PBE0, r²SCAN and PBEsol, all at HSE06's static structure, with no spin–orbit coupling. Even in the hybrids, a small isotropic part can be off by tens of per cent or more for that reason, as each record's tests on radicals show. Each cell has one k-point. For the same spin density a coupling goes as 1/S. Against measured couplings, HSE06's median error in size was 7% for nuclei other than transition-metal guests' own, which passed our check, and 39% for those, which missed it: d³ and d⁵ ions were too small, and the d⁷ and d⁸ ions of Co, Ni and Cu too large."], "members": [{"member": "N_O, S = 1/2", "HSE06": -10.5, "DD-PBE0": -10.4, "r²SCAN": -11.7, "PBEsol": -10.8}, {"member": "Ti_Mg, S = 1", "note": "the PAW file's error in its metal's a is large", "HSE06": 4.77, "DD-PBE0": 4.6, "r²SCAN": 3.01, "PBEsol": 4.81}, {"member": "v_Mg, S = 1", "HSE06": -144.0, "DD-PBE0": -152.0, "r²SCAN": -153.0, "PBEsol": -98.1}], "agreement": {"margin": 1.0, "all methods": {"on_each_member's_sign": {"agree": 3, "disagree": 0}, "on_each_pair's_order": {"agree": 3, "disagree": 0}}, "DD-PBE0 against HSE06": {"on_each_member's_sign": {"agree": 3, "disagree": 0}, "on_each_pair's_order": {"agree": 3, "disagree": 0}, "mean_difference": -2.69, "mean_absolute_difference_as_percent_of_the_mean_size": 5.2, "mean_absolute_difference_in_changes_between_members_as_percent_of_their_mean_size": 5.4}, "r²SCAN against HSE06": {"on_each_member's_sign": {"agree": 3, "disagree": 0}, "on_each_pair's_order": {"agree": 3, "disagree": 0}, "mean_difference": -3.99, "mean_absolute_difference_as_percent_of_the_mean_size": 7.5, "mean_absolute_difference_in_changes_between_members_as_percent_of_their_mean_size": 5.2}, "PBEsol against HSE06": {"on_each_member's_sign": {"agree": 3, "disagree": 0}, "on_each_pair's_order": {"agree": 3, "disagree": 0}, "mean_difference": 15.2, "mean_absolute_difference_as_percent_of_the_mean_size": 29.0, "mean_absolute_difference_in_changes_between_members_as_percent_of_their_mean_size": 31.1}}}]}